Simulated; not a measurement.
{"formula": "Fr2AgCmBr6", "space_group": "Fm-3m", "property": "magnetic ground state among collinear orders", "method": {"name": "r²SCAN+rVV10", "program": "dft", "known_error": "On compounds of Ce, Yb and the actinides in our tests, it told rightly whether a magnet has a net moment or is an antiferromagnet in 29 of 41, and gave moments to 30 of 43 that have no magnetic order."}, "notes": ["The moments are spins alone, and a site's is that within a sphere whose radius is about 0.4 of its atom's shortest bond.", "The values with spin–orbit coupling rest on a further run, with no atom moved and the spins started along c. All the others leave it out.", "Nearly all the compounds of Cm and Fr from which the hull is built are copies of like elements' compounds, so a missing competing phase is likelier than usual.", "The gap of a halide in r²SCAN+rVV10 is typically 25 to 35% too narrow, by our tests.", "With spin–orbit coupling a gap in r²SCAN+rVV10 is usually too narrow, so it needn't be nearer the real one than the gap without."], "caution": "Some of these results are doubtful; see the notes after them.", "structure": {"cell": {"a": 11.294}, "sites": [["Fr", "8c", 0.25, 0.25, 0.25], ["Ag", "4a", 0, 0, 0], ["Cm", "4b", 0.5, 0.5, 0.5], ["Br", "24e", 0.2494, 0, 0]], "relaxed_in": "r²SCAN+rVV10", "starting_structure": "a guess, made by putting other elements into another crystal's structure, with its cell estimated from like compounds, by learned potentials and a fit to DFT's volumes"}, "values": {"magnetic_order": "antiferromagnetic", "kind_of_order_is_decided_in_this_method": false, "net_moment_μB_per_formula_unit": 0.0, "site_moments_μB": {"Cm": [6.72, -6.72]}, "with_spin_orbit": {"sizes_of_spin_moments_μB": {"Cm": 6.55}}, "without_it_on_the_same_k_points": {"sizes_of_spin_moments_μB": {"Cm": 6.72}}, "list_of_orders": [{"order": "the ground state's order (spins opposed in 2/3 of the Cm–Cm pairs at 7.99 Å)", "energy_meV_per_magnetic_atom": -0.4}, {"order": "spins opposed in half of the Cm–Cm pairs at 7.99 Å", "energy_meV_per_magnetic_atom": -0.4}, {"order": "parallel spins", "energy_meV_per_magnetic_atom": 0}]}, "ground_state": {"method": "r²SCAN+rVV10", "program": "dft", "energy_above_hull_meV_per_atom": 0}, "notes_on_the_results": {"notes": ["By their coarse meshes of k-points, the list's energies can be several meV off.", "The magnetic order is undecided, since the lowest states are too close to rank with confidence. One of them has a net moment of 7.0 μB per formula unit, and the values are for another. Spins are opposed in 2/3 of the Cm–Cm pairs at 7.99 Å and in none at 11.29 Å. The spins form alternating (100) layers, 5.6 Å apart. With its spins parallel, the net moment is 7.00 μB per formula unit, which counts the spin outside the spheres too. The spins lie 8.0 Å or more apart and hardly couple, so they would be paramagnetic at all but the lowest temperatures.", "This is the lowest state found from three collinear starts. The list's distances and energies, per Cm, are from rougher runs with fewer k-points, on the structure relaxed from parallel spins. With the full k-points, and relaxed only where that promised a gain, this state lies 0.4 meV per Cm below parallel spins. Relaxing this order promised next to no gain, so its structure is the one to which the parallel start relaxed. In the rougher runs, an opposed order at −0.4 meV per Cm has a gap in r²SCAN+rVV10 that is 0.11 eV wider than parallel spins'."]}}